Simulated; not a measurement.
{"formula": "Au2P7", "space_group": "C2/m", "property": "Bader charges", "method": {"name": "r²SCAN, with Bader's analysis of the density", "program": "our DFT code", "known_error": "In our tests on over 100 crystals, our DFT code's and VASP's mean charges of an element differed by 0.01 e in the median, and by about 0.3 e at most, in perchlorates, where our DFT code's match a calculation with all the electrons."}, "notes": ["Sites are numbered by element in the order of the structure's list, and are given only where an element's atoms differ by 0.05 e or more.", "A Bader charge is not an oxidation state: in a salt it's usually smaller, and in an alloy it also counts how the atoms share the space.", "Our own script averages the atoms' charges, and gives any maximum of the density on a bond between two like atoms of a non-metal or metalloid to those atoms.", "The values leave out spin–orbit coupling."], "values": {"mean_charges_e": {"Au": -0.11, "P": 0.03}, "charges_of_unlike_sites_e": {"Au1": -0.09, "Au2": -0.13, "Au3": -0.14, "Au4": -0.1, "P1": 0.07, "P2": 0.05, "P3": 0.05, "P4": 0.04, "P5": 0.01, "P6": 0.03, "P7": 0.04, "P8": 0.03, "P9": 0.01}, "mean_basin_volumes_Å3": {"Au": 24.6, "P": 18.2}}, "structure": {"cell": {"a": 13.214, "b": 7.509, "c": 15.033, "beta": 108.65}, "sites": [["Au", "4i", 0.0593, 0, 0.3012], ["Au", "4i", 0.155, 0, 0.9736], ["Au", "4i", 0.2713, 0, 0.5715], ["Au", "4i", 0.4184, 0, 0.2063], ["P", "4i", 0.116, 0, 0.8025], ["P", "4i", 0.2372, 0, 0.3999], ["P", "4i", 0.3518, 0, 0.0393], ["P", "4i", 0.4662, 0, 0.6344], ["P", "8j", 0.0127, 0.2565, 0.5758], ["P", "8j", 0.0901, 0.273, 0.0218], ["P", "8j", 0.1263, 0.3479, 0.1725], ["P", "8j", 0.1892, 0.247, 0.6258], ["P", "8j", 0.2042, 0.2344, 0.7789]], "relaxed_in": "r²SCAN", "starting_structure": "a guess, made by putting other elements into another crystal's structure, and relaxing or resizing it with learned potentials"}, "ground_state": {"method": "r²SCAN", "program": "our DFT code", "energy_above_hull_meV_per_atom": 18, "magnetic_order": "none"}, "notes_on_the_results": {"notes": ["The remaining notes are on the crystal's structure and ground state.", "At its size, the gap in r²SCAN is typically 20 to 40% too narrow, by our tests, and can be under half the real one."]}, "run_times": {"this_property": ["Our DFT code, r²SCAN single point with Bader charges (36 atoms, 64 k-points): 25 s on 16 vCPUs (AMD EPYC)."]}}